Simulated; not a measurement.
{"formula": "CaNiAg", "space_group": "Imma", "property": "Bader charges", "method": {"name": "r²SCAN, with Bader's analysis of the density", "program": "our DFT code", "known_error": "In our tests on over 100 crystals, our DFT code's and VASP's mean charges of an element differed by 0.01 e in the median, and by about 0.3 e at most, in perchlorates, where our DFT code's match a calculation with all the electrons."}, "notes": ["A Bader charge is not an oxidation state: in a salt it's usually smaller, and in an alloy it also counts how the atoms share the space.", "Our own script averages the atoms' charges, and gives any maximum of the density on a bond between two like atoms of a non-metal or metalloid to those atoms.", "Electrons between the atoms, as in an electride, count as an atom's unless the density has a maximum there."], "structure": {"cell": {"a": 5.571, "b": 5.304, "c": 7.427}, "sites": [["Ca", "4e", 0, 0.25, 0.6356], ["Ni", "4a", 0, 0, 0], ["Ag", "4c", 0.25, 0.25, 0.25]], "relaxed_in": "r²SCAN", "starting_structure": "a guess, made by putting other elements into a known structure and scaling its cell"}, "values": {"mean_charges_e": {"Ca": 1.3, "Ni": -0.58, "Ag": -0.73}, "mean_basin_volumes_Å3": {"Ca": 13.9, "Ni": 18.5, "Ag": 22.5}}, "ground_state": {"method": "r²SCAN", "program": "our DFT code", "energy_above_hull_meV_per_atom": 103, "magnetic_order": "none"}, "run_times": {"this_property": ["Our DFT code, r²SCAN single point with Bader charges (6 atoms, 10×10×10 k-mesh): 29 s on 4 vCPUs (AMD EPYC)."]}}